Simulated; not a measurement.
{"material": "Pmn2₁ Cu₂MgSiSe₄(010) on I-42d CuInS₂(101)", "family": "junctions of semiconductors and insulators", "design": {"substrate": "CuInS2", "film": "Cu2MgSiSe4", "fit": 1}, "method": "One abrupt interface between two stoichiometric slabs in vacuum, at 0 K, with the film strained to the substrate. Indices are on the axes of each space group's standard setting. Each crystal was relaxed beforehand in r²SCAN+rVV10 in VASP. The learned potential PET-MAD ranked its faces and endings, and with D3 chose the arrangement, and but for magnetic metals and some other magnets set the film's thinning and inner displacements and each slab's far face, which DFT holds as they are. r²SCAN+rVV10 in our DFT code (PAW, 480 eV, dipole correction) relaxed up to 6 Å on each side of the interface, and the same atoms of each slab alone, for up to three pairs of endings. The values are those of the pair with the highest work of separation less the cost of its two cuts, which is the potential's less what the bare slabs gain in DFT. Band edges are those of the unstrained bulk crystals in HSE06, plus any spin–orbit shift from r²SCAN in VASP, lined up by the atoms' potentials in each slab's middle, and followed to the interface along any field there.", "check_against_measurements": {"summary": "The valence offsets were compared with published measurements on 103 pairs, whatever face was measured, and the conduction offsets on 40, many of them derived from measured gaps. They were 0.91 and 0.93 eV off (root mean square). Half of the valence offsets were within 0.38 eV, but 19 missed by over 1 eV, and the worst by 3.9 eV. Sorted afterwards, those with a face that is said to be made neutral by a partly filled plane, or with a warning of a field, did no better than predicting no change, and those with a gap of over 6 eV were about 1.2 eV off. The work and the dipole are unchecked. About a fifth of the library was added after this comparison: most of its magnets, ordered alloys and semimetals, every crystal of over 24 atoms, and those with Pr, Nd or a noble gas.", "properties": {"valence offset": {"bar": "missed, with a mean error in a change of 0.92 eV, against a bar of 0.35 and 1.76 for predicting no change", "least_change_taken_as_resolved": "0.95 eV"}, "conduction offset": {"bar": "missed, with a mean error in a change of 0.70 eV, against a bar of 0.35 and 1.42 for predicting no change", "least_change_taken_as_resolved": "0.95 eV"}}}, "known_limit": "Our DFT code often warns that a k-mesh, which is shifted off Γ, lacks the crystal's symmetry. For 107 bulk crystals with that warning, the HSE06 gaps were within 0.1 eV of VASP's. Its effect on the slabs is untested.", "warnings": ["Nothing tests whether the two crystals would react, or whether this interface could be grown. Other faces, endings or oxygen contents can give very different values."], "substrate": {"formula": "CuInS2", "space_group": "I-42d", "lattice_lengths_A": [5.497, 5.497, 11.102], "face": "(101)", "cells_in_the_ending": 1, "outer_planes_before_relaxing": "S, In at 0.8 Å, S at 1.4 Å, In at 2.0 Å", "hse06_gap_eV": 1.19, "r2scan_rvv10_gap_without_spin_orbit_coupling_eV": 0.36, "spin_orbit_coupling_included": true, "bare_ionisation_energy_eV": 5.99, "bare_electron_affinity_eV": 4.8}, "film": {"formula": "Cu2MgSiSe4", "space_group": "Pmn2_1", "lattice_lengths_A": [7.916, 6.763, 6.495], "face": "(010)", "cells_in_the_ending": 1, "outer_planes_before_relaxing": "Cu₂Se₂, MgSiSe at 1.1 Å, Se at 1.3 Å", "note": "The lattice lengths are the unstrained crystal's, and the bare levels the strained film's.", "hse06_gap_eV": 2.12, "r2scan_rvv10_gap_without_spin_orbit_coupling_eV": 1.35, "spin_orbit_coupling_included": true, "bare_ionisation_energy_eV": 5.7, "bare_electron_affinity_eV": 3.58}, "fit": "2 cells of Cu₂MgSiSe₄(010) on 3 of CuInS₂(101), with [10-1] along [1-3-1], in 102.2 Å² and 248 atoms; the film is strained by +4.2% and −4.6% in the plane and −0.1% along its normal", "values": {"valence_offset_eV": -0.17, "conduction_offset_eV": 0.76, "work_of_separation_J_per_m2": 0.49, "shortest_distance_across_A": 2.27, "interface_dipole_eV": -0.46, "alignment": "straddling (type I), with the lower conduction edge in CuInS₂ and the higher valence edge in CuInS₂"}, "standard_errors": {"work_of_separation_J_per_m2": 0.03, "valence_offset_eV": 0.1, "conduction_offset_eV": 0.1, "interface_dipole_eV": 0.14}, "definitions": {"valence_offset_eV": "The film's valence edge less the substrate's.", "conduction_offset_eV": "The film's conduction edge less the substrate's.", "work_of_separation_J_per_m2": "The energy to part the interface into two relaxed slabs, with the film still strained.", "shortest_distance_across_A": "The shortest distance between an atom of the substrate and one of the film.", "interface_dipole_eV": "How far joining raises the film's levels against the substrate's, from where a common vacuum level puts them.", "standard_errors": "Rough allowances for tied endings, a field in a slab, charge in r²SCAN's bands or a semimetal's gap on the k-mesh. They aren't statistical, and leave out the method's own error."}, "search": ["the learned potential PET-MAD, with D3's dispersion, relaxed 64 placings of 2 pairs of endings, and has a work of separation of 0.49 J/m² for this one", "CuInS₂ ends, before relaxing and in one cell of its face, in S, In at 0.8 Å, S at 1.4 Å, In at 2.0 Å", "Cu₂MgSiSe₄ ends, before relaxing and in one cell of its face, in Cu₂Se₂, MgSiSe at 1.1 Å, Se at 1.3 Å"], "other_endings": ["in the same DFT with CuInS₂ ending in Cu, S at 0.6 Å, Cu at 1.2 Å, S at 1.7 Å, which ranks 0.05 J/m² behind: valence offset +0.02 eV, conduction offset +0.95 eV, dipole −0.19 eV and work of separation 0.44 J/m² (its joined cell's furthest atom, of Cu, moved 0.61 Å)", "another pair of endings ties with the first, in this ranking or in the potential's alone, so its values could have come first"], "bonding": "shortest distance across 2.27 Å (Cu–S, the film's atom first); contacts within 1.17 times their covalent radii and 0.7 Å of both atoms' shortest: Cu–S 2.9 per nm² at 2.27–2.30 Å, Se–In 2.0 per nm² at 2.74–2.82 Å", "structure": {"cell_A": [[8.246, 6.194, 0.0], [-8.246, 6.194, 0.0], [0.0, 0.0, 64.0]], "symbols": "Cu S Cu S In S In S Cu S Cu S In S In S Cu S Cu S In S In S Cu S Cu S In S In S Cu S Cu S In S In S Cu S Cu S In S In S Cu S Cu S In S In S Cu S Cu S In S In S Cu S Cu S In S In S Cu S Cu S In S In S Cu S Cu S In S In S Cu S Cu S In S In S Cu S Cu S In S In S Cu S Cu S In S In S Cu S Cu S In S In S Se Se Cu Cu Se Si Mg Se Se Mg Si Se Cu Cu Se Se Se Se Cu Cu Se Si Mg Se Se Mg Si Se Cu Cu Se Se Se Se Cu Cu Se Si Mg Se Se Mg Si Se Cu Cu Se Se Se Se Cu Cu Se Si Mg Se Se Mg Si Se Cu Cu Se Se Se Se Cu Cu Se Si Mg Se Se Mg Si Se Cu Cu Se Se Se Se Cu Cu Se Si Mg Se Se Mg Si Se Cu Cu Se Se Se Se Cu Cu Se Si Mg Se Se Mg Si Se Cu Cu Se Se Se Se Cu Cu Se Si Mg Se Se Mg Si Se Cu Cu Se Se", "substrate_atoms": 120, "positions_from_the_learned_potential_A": [[2.74, 6.86, 7.34], [-1.28, 8.25, 6.7], [3.06, 9.61, 7.99], [-4.26, 5.57, 8.17], [-0.1, 7.64, 8.75], [1.48, 9.43, 9.53], [0.0, 11.35, 10.12], [-1.35, 7.05, 10.86], [2.76, 8.82, 11.34], [-4.28, 4.49, 11.95], [-0.0, 6.34, 12.57], [1.37, 8.12, 13.04], [-0.0, 10.05, 13.8], [-6.71, 5.71, 14.41], [2.75, 7.56, 15.03], [-4.12, 3.29, 15.79], [-5.5, 5.07, 16.26], [1.21, 6.92, 16.88], [-0.0, 8.78, 17.49], [1.37, 10.56, 17.97], [2.75, 6.29, 18.73], [-1.21, 8.14, 19.34], [2.75, 10.0, 19.96], [-4.12, 5.73, 20.72], [-0.0, 7.51, 21.19], [1.21, 9.36, 21.8], [-0.0, 11.22, 22.42], [-1.37, 6.81, 22.89], [2.75, 8.73, 23.65], [-3.96, 4.39, 24.27], [0.0, 6.24, 24.88], [1.33, 8.19, 25.61], [-0.07, 9.95, 26.19], [-7.02, 5.6, 26.7], [2.65, 7.37, 27.29], [-1.36, 9.24, 27.96], [-5.38, 5.03, 28.5], [1.58, 6.84, 29.22], [0.19, 8.77, 29.89], [1.45, 10.82, 30.43], [-2.75, 6.86, 7.34], [1.46, 2.06, 6.7], [-2.44, 9.61, 7.99], [6.74, 5.57, 8.17], [-5.6, 7.64, 8.75], [4.22, 3.24, 9.53], [2.75, 5.15, 10.12], [-6.85, 7.05, 10.86], [-2.74, 8.82, 11.34], [-1.53, 10.68, 11.95], [-5.5, 6.34, 12.57], [-4.12, 8.12, 13.04], [2.75, 3.85, 13.8], [4.28, 5.71, 14.41], [-2.75, 7.56, 15.03], [-1.37, 9.48, 15.79], [5.5, 5.07, 16.26], [-4.28, 6.92, 16.88], [2.75, 2.58, 17.49], [4.12, 4.37, 17.97], [-2.75, 6.29, 18.73], [1.53, 1.95, 19.34], [-2.75, 10.0, 19.96], [6.87, 5.73, 20.72], [-5.5, 7.51, 21.19], [3.96, 3.17, 21.8], [2.75, 5.02, 22.42], [-6.87, 6.81, 22.89], [-2.75, 8.73, 23.65], [-1.21, 10.58, 24.27], [-5.5, 6.24, 24.88], [-4.12, 8.17, 25.64], [2.67, 3.7, 26.16], [3.94, 5.56, 26.7], [-2.75, 7.5, 27.36], [1.27, 3.04, 27.88], [5.39, 4.94, 28.63], [-3.93, 6.87, 29.21], [2.72, 2.43, 29.79], [4.06, 4.32, 30.62], [-0.01, 0.66, 7.34], [4.21, 8.25, 6.7], [0.31, 3.42, 7.99], [1.24, 5.57, 8.17], [5.39, 7.64, 8.75], [-1.27, 3.24, 9.53], [-2.75, 5.15, 10.12], [4.14, 7.05, 10.86], [0.01, 2.63, 11.34], [1.21, 4.49, 11.95], [5.5, 6.34, 12.57], [-1.37, 1.93, 13.04], [-2.75, 3.85, 13.8], [-1.21, 5.71, 14.41], [-0.0, 1.36, 15.03], [1.37, 3.29, 15.79], [0.0, 5.07, 16.26], [6.71, 6.92, 16.88], [-2.75, 2.58, 17.49], [-1.37, 4.37, 17.97], [-0.0, 0.1, 18.73], [4.28, 8.14, 19.34], [-0.0, 3.8, 19.96], [1.37, 5.73, 20.72], [5.5, 7.51, 21.19], [-1.53, 3.17, 21.8], [-2.75, 5.02, 22.42], [4.12, 6.81, 22.89], [-0.0, 2.54, 23.65], [1.53, 4.39, 24.27], [5.5, 6.24, 24.88], [-1.37, 1.96, 25.63], [-2.73, 3.76, 26.12], [-1.54, 5.63, 26.69], [-0.06, 1.21, 27.36], [4.05, 9.17, 27.72], [0.02, 5.11, 28.56], [7.04, 6.68, 29.19], [-2.38, 2.56, 29.3], [-1.63, 4.61, 30.31], [-1.63, 4.82, 57.29], [2.89, 4.83, 57.3], [-1.41, 2.68, 56.43], [2.67, 2.68, 56.44], [4.75, 7.76, 56.28], [-3.49, 5.47, 56.13], [0.63, 5.25, 56.02], [0.63, 1.67, 55.86], [-3.5, 4.83, 53.9], [4.76, 8.46, 53.82], [0.63, 2.36, 53.67], [0.62, 4.62, 53.53], [6.75, 5.45, 52.74], [-5.52, 5.43, 52.75], [-1.24, 1.61, 52.6], [-5.73, 7.8, 52.61], [-1.61, 4.71, 50.43], [2.89, 4.7, 50.44], [-1.4, 2.34, 50.29], [2.63, 2.35, 50.3], [4.74, 7.7, 49.49], [-3.49, 5.43, 49.33], [0.65, 5.34, 49.24], [0.62, 1.7, 49.15], [-3.5, 4.8, 47.13], [4.77, 8.44, 47.06], [0.63, 2.34, 46.95], [0.62, 4.61, 46.8], [6.75, 5.45, 45.99], [-5.52, 5.43, 46.0], [-1.24, 1.61, 45.85], [-5.73, 7.8, 45.85], [-1.61, 4.71, 43.68], [2.89, 4.7, 43.69], [-1.4, 2.34, 43.53], [2.63, 2.35, 43.54], [4.74, 7.7, 42.73], [-3.49, 5.43, 42.58], [0.65, 5.34, 42.48], [0.62, 1.7, 42.4], [-3.5, 4.8, 40.38], [4.77, 8.44, 40.3], [0.63, 2.34, 40.2], [0.62, 4.61, 40.05], [6.75, 5.45, 39.24], [-5.52, 5.43, 39.25], [-1.24, 1.61, 39.09], [-5.73, 7.8, 39.1], [-1.66, 4.74, 36.87], [2.88, 4.67, 36.98], [-1.36, 2.37, 36.78], [2.74, 2.3, 36.77], [4.75, 7.7, 36.12], [-3.51, 5.47, 35.7], [0.65, 5.17, 35.71], [0.67, 1.76, 35.66], [-3.5, 4.83, 33.47], [4.76, 8.45, 33.7], [0.56, 2.34, 33.44], [0.76, 4.6, 33.22], [6.88, 5.56, 33.23], [-5.66, 5.2, 32.34], [-1.31, 1.56, 32.44], [-5.85, 7.65, 32.31], [-1.63, 11.02, 57.29], [-5.35, 4.83, 57.3], [-1.41, 8.87, 56.43], [2.67, 8.88, 56.44], [-3.49, 7.76, 56.28], [4.75, 5.47, 56.13], [0.63, 11.44, 56.02], [0.63, 7.87, 55.86], [4.74, 4.83, 53.9], [-3.48, 8.46, 53.82], [0.63, 8.55, 53.67], [0.62, 10.82, 53.53], [-1.49, 5.45, 52.74], [2.72, 5.43, 52.75], [-1.24, 7.8, 52.6], [2.51, 7.8, 52.61], [-1.61, 10.9, 50.43], [-5.36, 4.7, 50.44], [-1.4, 8.54, 50.29], [2.63, 8.54, 50.3], [-3.51, 7.7, 49.49], [4.76, 5.43, 49.33], [0.65, 11.53, 49.24], [0.62, 7.89, 49.15], [4.74, 4.8, 47.13], [-3.48, 8.44, 47.06], [0.63, 8.53, 46.95], [0.62, 10.8, 46.8], [-1.49, 5.45, 45.99], [2.72, 5.43, 46.0], [-1.24, 7.8, 45.85], [2.51, 7.8, 45.85], [-1.61, 10.9, 43.68], [-5.36, 4.7, 43.69], [-1.4, 8.54, 43.53], [2.63, 8.54, 43.54], [-3.51, 7.7, 42.73], [4.76, 5.43, 42.58], [0.65, 11.53, 42.48], [0.62, 7.89, 42.4], [4.74, 4.8, 40.38], [-3.48, 8.44, 40.3], [0.63, 8.53, 40.2], [0.62, 10.8, 40.05], [-1.49, 5.45, 39.24], [2.72, 5.43, 39.25], [-1.24, 7.8, 39.09], [2.51, 7.8, 39.1], [-1.64, 10.83, 37.0], [-5.3, 4.7, 36.92], [-1.41, 8.47, 36.75], [2.58, 8.54, 36.78], [-3.48, 7.74, 35.75], [4.75, 5.44, 35.93], [0.62, 11.59, 36.0], [0.6, 7.73, 35.7], [4.73, 4.83, 33.74], [-3.47, 8.52, 33.26], [0.75, 8.45, 33.55], [0.66, 10.72, 33.64], [-1.38, 5.41, 32.42], [2.83, 5.45, 32.21], [-1.07, 7.82, 32.18], [2.61, 7.82, 32.4]], "relaxed_positions_A": [[2.74, 6.86, 7.34], [-1.28, 8.25, 6.7], [3.06, 9.61, 7.99], [-4.26, 5.57, 8.17], [-0.1, 7.64, 8.75], [1.48, 9.43, 9.53], [0.0, 11.35, 10.12], [-1.35, 7.05, 10.86], [2.76, 8.82, 11.34], [-4.28, 4.49, 11.95], [0.0, 6.34, 12.57], [1.37, 8.12, 13.04], [0.0, 10.05, 13.8], [-6.71, 5.71, 14.41], [2.75, 7.56, 15.03], [-4.12, 3.29, 15.79], [-5.5, 5.07, 16.26], [1.21, 6.92, 16.88], [0.0, 8.78, 17.49], [1.37, 10.56, 17.97], [2.75, 6.29, 18.73], [-1.21, 8.14, 19.34], [2.75, 10.0, 19.96], [-4.12, 5.73, 20.72], [0.0, 7.51, 21.19], [1.21, 9.36, 21.8], [0.0, 11.22, 22.42], [-1.37, 6.81, 22.89], [2.75, 8.73, 23.65], [-3.96, 4.39, 24.27], [0.0, 6.24, 24.88], [1.34, 8.19, 25.62], [-0.06, 9.95, 26.18], [-7.02, 5.6, 26.71], [2.66, 7.38, 27.3], [-1.36, 9.23, 27.94], [-5.38, 5.04, 28.51], [1.59, 6.84, 29.23], [0.2, 8.77, 29.87], [1.44, 10.83, 30.43], [-2.75, 6.86, 7.34], [1.46, 2.06, 6.7], [-2.44, 9.61, 7.99], [6.74, 5.57, 8.17], [-5.6, 7.64, 8.75], [4.22, 3.24, 9.53], [2.75, 5.15, 10.12], [-6.85, 7.05, 10.86], [-2.74, 8.82, 11.34], [-1.53, 10.68, 11.95], [-5.5, 6.34, 12.57], [-4.12, 8.12, 13.04], [2.75, 3.85, 13.8], [4.28, 5.71, 14.41], [-2.75, 7.56, 15.03], [-1.37, 9.48, 15.79], [5.5, 5.07, 16.26], [-4.28, 6.92, 16.88], [2.75, 2.58, 17.49], [4.12, 4.37, 17.97], [-2.75, 6.29, 18.73], [1.53, 1.95, 19.34], [-2.75, 10.0, 19.96], [6.87, 5.73, 20.72], [-5.5, 7.51, 21.19], [3.96, 3.17, 21.8], [2.75, 5.02, 22.42], [-6.87, 6.81, 22.89], [-2.75, 8.73, 23.65], [-1.21, 10.58, 24.27], [-5.5, 6.24, 24.88], [-4.12, 8.17, 25.65], [2.68, 3.71, 26.16], [3.94, 5.56, 26.72], [-2.75, 7.48, 27.36], [1.27, 3.05, 27.87], [5.41, 4.94, 28.62], [-3.91, 6.88, 29.22], [2.74, 2.45, 29.77], [4.09, 4.32, 30.64], [-0.01, 0.66, 7.34], [4.21, 8.25, 6.7], [0.31, 3.42, 7.99], [1.24, 5.57, 8.17], [5.39, 7.64, 8.75], [-1.27, 3.24, 9.53], [-2.75, 5.15, 10.12], [4.14, 7.05, 10.86], [0.01, 2.63, 11.34], [1.21, 4.49, 11.95], [5.5, 6.34, 12.57], [-1.37, 1.93, 13.04], [-2.75, 3.85, 13.8], [-1.21, 5.71, 14.41], [0.0, 1.36, 15.03], [1.37, 3.29, 15.79], [0.0, 5.07, 16.26], [6.71, 6.92, 16.88], [-2.75, 2.58, 17.49], [-1.37, 4.37, 17.97], [0.0, 0.1, 18.73], [4.28, 8.14, 19.34], [0.0, 3.8, 19.96], [1.37, 5.73, 20.72], [5.5, 7.51, 21.19], [-1.53, 3.17, 21.8], [-2.75, 5.02, 22.42], [4.12, 6.81, 22.89], [0.0, 2.54, 23.65], [1.53, 4.39, 24.27], [5.5, 6.24, 24.88], [-1.38, 1.97, 25.63], [-2.76, 3.76, 26.12], [-1.55, 5.62, 26.7], [-0.05, 1.21, 27.34], [4.05, 9.18, 27.73], [0.02, 5.12, 28.56], [7.06, 6.69, 29.19], [-2.4, 2.55, 29.33], [-1.64, 4.61, 30.31], [-1.61, 4.83, 57.3], [2.91, 4.83, 57.31], [-1.39, 2.68, 56.45], [2.68, 2.69, 56.45], [4.77, 7.77, 56.3], [-3.48, 5.48, 56.14], [0.65, 5.26, 56.03], [0.65, 1.68, 55.87], [-3.49, 4.84, 53.91], [4.78, 8.46, 53.83], [0.65, 2.36, 53.68], [0.63, 4.63, 53.55], [6.77, 5.45, 52.76], [-5.51, 5.44, 52.77], [-1.23, 1.61, 52.61], [-5.72, 7.81, 52.62], [-1.59, 4.71, 50.45], [2.9, 4.71, 50.46], [-1.38, 2.35, 50.3], [2.64, 2.35, 50.31], [4.75, 7.71, 49.5], [-3.47, 5.44, 49.35], [0.66, 5.34, 49.25], [0.63, 1.7, 49.17], [-3.49, 4.8, 47.15], [4.78, 8.44, 47.07], [0.65, 2.34, 46.96], [0.63, 4.61, 46.82], [6.77, 5.45, 46.0], [-5.51, 5.44, 46.01], [-1.23, 1.61, 45.86], [-5.72, 7.81, 45.87], [-1.59, 4.71, 43.69], [2.9, 4.71, 43.7], [-1.38, 2.35, 43.55], [2.64, 2.35, 43.56], [4.75, 7.71, 42.75], [-3.47, 5.44, 42.59], [0.66, 5.34, 42.49], [0.63, 1.7, 42.41], [-3.49, 4.8, 40.39], [4.78, 8.44, 40.31], [0.65, 2.34, 40.21], [0.63, 4.61, 40.06], [6.77, 5.45, 39.25], [-5.51, 5.44, 39.26], [-1.23, 1.61, 39.11], [-5.72, 7.81, 39.11], [-1.64, 4.74, 36.88], [2.88, 4.67, 37.0], [-1.36, 2.38, 36.8], [2.76, 2.31, 36.78], [4.76, 7.7, 36.15], [-3.5, 5.46, 35.71], [0.66, 5.16, 35.7], [0.68, 1.79, 35.67], [-3.5, 4.83, 33.49], [4.76, 8.44, 33.71], [0.57, 2.34, 33.43], [0.78, 4.6, 33.21], [6.87, 5.55, 33.21], [-5.68, 5.19, 32.36], [-1.32, 1.56, 32.46], [-5.84, 7.64, 32.3], [-1.61, 11.02, 57.3], [-5.34, 4.83, 57.31], [-1.39, 8.88, 56.45], [2.68, 8.88, 56.45], [-3.48, 7.77, 56.3], [4.77, 5.48, 56.14], [0.65, 11.45, 56.03], [0.65, 7.87, 55.87], [4.76, 4.84, 53.91], [-3.47, 8.46, 53.83], [0.65, 8.56, 53.68], [0.63, 10.82, 53.55], [-1.48, 5.45, 52.76], [2.74, 5.44, 52.77], [-1.23, 7.81, 52.61], [2.53, 7.81, 52.62], [-1.59, 10.91, 50.45], [-5.34, 4.71, 50.46], [-1.38, 8.54, 50.3], [2.64, 8.55, 50.31], [-3.49, 7.71, 49.5], [4.77, 5.44, 49.35], [0.66, 11.54, 49.25], [0.63, 7.9, 49.17], [4.76, 4.8, 47.15], [-3.46, 8.44, 47.07], [0.65, 8.54, 46.96], [0.63, 10.81, 46.82], [-1.48, 5.45, 46.0], [2.74, 5.44, 46.01], [-1.23, 7.81, 45.86], [2.53, 7.81, 45.87], [-1.59, 10.91, 43.69], [-5.34, 4.71, 43.7], [-1.38, 8.54, 43.55], [2.64, 8.55, 43.56], [-3.49, 7.71, 42.75], [4.77, 5.44, 42.59], [0.66, 11.54, 42.49], [0.63, 7.9, 42.41], [4.76, 4.8, 40.39], [-3.46, 8.44, 40.31], [0.65, 8.54, 40.21], [0.63, 10.81, 40.06], [-1.48, 5.45, 39.25], [2.74, 5.44, 39.26], [-1.23, 7.81, 39.11], [2.53, 7.81, 39.11], [-1.63, 10.83, 37.02], [-5.31, 4.71, 36.94], [-1.43, 8.48, 36.76], [2.59, 8.54, 36.79], [-3.47, 7.74, 35.74], [4.76, 5.43, 35.95], [0.63, 11.62, 36.02], [0.61, 7.74, 35.72], [4.7, 4.84, 33.76], [-3.47, 8.53, 33.22], [0.74, 8.45, 33.56], [0.66, 10.73, 33.66], [-1.36, 5.4, 32.42], [2.81, 5.46, 32.15], [-1.07, 7.82, 32.19], [2.6, 7.83, 32.42]], "largest_force_eV_per_A": 0.034}, "run_times": ["structure search with the learned potential PET-MAD and D3 (248 atoms): 622 s on 16 vCPUs (AMD EPYC).", "r²SCAN+rVV10 potentials and edges of a bulk crystal in our DFT code, 2 runs (8 to 16 atoms): 5 to 14 s each on 16 vCPUs (AMD EPYC).", "HSE06 band edges of a bulk crystal in our DFT code, 2 runs (8 to 16 atoms): 9 to 12 s each on 16 vCPUs (AMD EPYC, Intel Xeon).", "r²SCAN+rVV10 relaxation of a slab in our DFT code, 5 runs (120 to 248 atoms): 73 to 700 s each on 16 vCPUs (AMD EPYC).", "r²SCAN+rVV10 single point of a slab in our DFT code, 5 runs (120 to 248 atoms): 56 to 672 s each on 16 vCPUs (AMD EPYC, Intel Xeon)."]}